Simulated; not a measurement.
{"formula": "Fr2PtI6", "space_group": "Fm-3m", "property": "effective masses", "method": {"name": "r²SCAN+rVV10 without spin–orbit coupling or phonons, as the bare bands' conductivity masses, averaged over each edge's carriers at 300 K", "program": "The DFT code and BoltzTraP2 26.3.1", "known_error": "In our tests against HSE06 with spin–orbit coupling, r²SCAN's mean masses were 8% off for the electrons of 12 semiconductors and 13% off for the holes of nine, which were mostly too light."}, "notes": ["The distance to the next band is the least at one k-point, among the states within 0.1 eV of the edge.", "Spin–orbit coupling on its heavy atoms can change the masses markedly.", "Spin–orbit coupling splits a degenerate valence top, and in our tests on nine cubic crystals made the holes' density-of-states mass 1.8 times lighter.", "The remaining notes are on the crystal's structure and ground state.", "Nearly all the compounds of Fr from which the hull is built are copies of like elements' compounds, so a missing competing phase is likelier than usual.", "With spin–orbit coupling a gap in r²SCAN+rVV10 is usually too narrow, so it needn't be nearer the real one than the gap without."], "caution": "The crystal's structure or ground state is in some doubt; see the notes after the results.", "values": {"electron_mass_mₑ": 0.4, "electron_density_of_states_mass_mₑ": 0.79, "effective_density_of_conduction_states_at_300_K_per_cm3": 1.8e+19, "conduction_bottom_at": "X", "distance_to_the_next_conduction_band_eV": 1.07, "hole_mass_mₑ": 1.2, "hole_density_of_states_mass_mₑ": 4.6, "effective_density_of_valence_states_at_300_K_per_cm3": 2.5e+20, "valence_top_at": "Γ", "distance_to_the_next_valence_band_eV": 0.0}, "structure": {"cell": {"a": 11.431}, "sites": [["Fr", "8c", 0.25, 0.25, 0.25], ["Pt", "4a", 0, 0, 0], ["I", "24e", 0.236, 0, 0]], "relaxed_in": "r²SCAN+rVV10", "starting_structure": "a guess, made by putting other elements into another crystal's structure, with its cell estimated from like compounds, by learned potentials and a fit to DFT's volumes"}, "ground_state": {"method": "r²SCAN+rVV10", "program": "dft", "energy_above_hull_meV_per_atom": 0, "magnetic_order": "none"}, "notes_on_the_results": {"notes": ["Three bands meet at the valence top, to within 5 meV.", "The remaining notes are on the crystal's structure and ground state.", "In our tests on compounds of Rh, Ir, Pd, Pt or Au with oxygen or a halogen, so narrow a gap in r²SCAN+rVV10 was typically 45 to 65% narrower than HSE06's, which may itself be too wide."]}, "run_times": {"this_property": ["r²SCAN+rVV10 single point with band energies (9 atoms, 4×4×4 k-mesh, bands at 10 k-points): 31 s on 4 vCPUs (Intel Xeon).", "r²SCAN+rVV10 single point with band energies, 5 runs (9 atoms, 4×4×4 k-mesh): from 17 s (bands at 61 k-points) to 58 s (bands at 320 k-points) on 16 vCPUs, summing to 2.7 min.", "BoltzTraP2, band interpolation and Boltzmann transport (9 atoms, 7 bands, 249 irreducible k-points): 6 s on 4 vCPUs (Intel Xeon).", "Together these used 46 vCPU-minutes."]}}